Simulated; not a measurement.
{"series": "Adsorption of substituted benzenes on 4H-SiC(0001), with one OH on each top Si atom", "what_changes": "the substituent", "about": "These values are gathered from the members' own records, and the series may have further members that aren't given here. A pair of members is compared in the methods that have both. The methods disagree on it if two put it in opposite orders, each by more than any stated margin, and it's otherwise too close to tell if one is within that margin. Signs are counted likewise. A percentage is null where the mean size is within the margin. Agreement between methods doesn't show that they're right.", "quantities": [{"quantity": "adsorption energy, in eV", "methods_and_checks": ["Plane-wave PAW DFT, with one adsorbate in a periodic slab's cell. A learned potential proposed the poses, r²SCAN+rVV10 relaxed the best, and the other functionals took its lowest structure, which they relaxed again on metals and left as it was elsewhere, so another form may be lower in them. Each value is for the lowest structure found in which the adsorbate stays whole, counted from the clean slab and the free adsorbate, and is negative for binding. A member that reacted in every start, or in effect in its lowest structure, is missing. Reactions weren't searched for and no barrier was calculated, so a member with no remark on a lower product may be only metastable too. Members can also differ in their cell, as each one's coverage shows, and unlike surfaces in their slab's thickness and in how fully they're ended."], "members": [{"member": "C6H6", "note": "1.0 per nm²; no bond to the surface; its class is unchecked against measurements", "r²SCAN+rVV10": -0.45, "rev-vdW-DF2": -0.38, "RPBE-D3": -0.41, "HSE06-D3": -0.46, "ωB97M-V": -0.49}, {"member": "aniline", "note": "1.0 per nm²; hydrogen-bonded; its class is unchecked against measurements", "r²SCAN+rVV10": -0.64, "rev-vdW-DF2": -0.56, "RPBE-D3": -0.54, "HSE06-D3": -0.64, "ωB97M-V": -0.67}, {"member": "PhSH", "note": "1.0 per nm²; hydrogen-bonded; its class is unchecked against measurements", "r²SCAN+rVV10": -0.6, "rev-vdW-DF2": -0.52, "RPBE-D3": -0.54, "HSE06-D3": -0.63, "ωB97M-V": -0.67}, {"member": "benzaldehyde", "note": "1.0 per nm²; hydrogen-bonded; its class is unchecked against measurements", "r²SCAN+rVV10": -0.62, "rev-vdW-DF2": -0.52, "RPBE-D3": -0.54, "HSE06-D3": -0.6, "ωB97M-V": -0.67}], "agreement": {"margin": 0.05, "all methods": {"on_each_member's_sign": {"agree": 4, "disagree": 0}, "on_each_pair's_order": {"agree": 3, "disagree": 0, "too_close_to_tell": 3}}, "rev-vdW-DF2 against r²SCAN+rVV10": {"on_each_member's_sign": {"agree": 4, "disagree": 0}, "on_each_pair's_order": {"agree": 3, "disagree": 0, "too_close_to_tell": 3}, "mean_difference": 0.0825, "mean_absolute_difference_as_percent_of_the_mean_size": 14.3, "mean_absolute_difference_in_changes_between_members_as_percent_of_their_mean_size": 15.3}, "RPBE-D3 against r²SCAN+rVV10": {"on_each_member's_sign": {"agree": 4, "disagree": 0}, "on_each_pair's_order": {"agree": 3, "disagree": 0, "too_close_to_tell": 3}, "mean_difference": 0.07, "mean_absolute_difference_as_percent_of_the_mean_size": 12.1, "mean_absolute_difference_in_changes_between_members_as_percent_of_their_mean_size": 33.9}, "HSE06-D3 against r²SCAN+rVV10": {"on_each_member's_sign": {"agree": 4, "disagree": 0}, "on_each_pair's_order": {"agree": 3, "disagree": 0, "too_close_to_tell": 3}, "mean_difference": -0.005, "mean_absolute_difference_as_percent_of_the_mean_size": 2.6, "mean_absolute_difference_in_changes_between_members_as_percent_of_their_mean_size": 27.1}, "ωB97M-V against r²SCAN+rVV10": {"on_each_member's_sign": {"agree": 4, "disagree": 0}, "on_each_pair's_order": {"agree": 3, "disagree": 0, "too_close_to_tell": 3}, "mean_difference": -0.0475, "mean_absolute_difference_as_percent_of_the_mean_size": 8.2, "mean_absolute_difference_in_changes_between_members_as_percent_of_their_mean_size": 22.0}}}]}